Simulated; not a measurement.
{"formula": "Fr2CrVS4", "space_group": "Fddd", "property": "magnetic ground state among collinear orders", "method": {"name": "r²SCAN+rVV10", "program": "dft", "known_error": "On insulators without a U in our tests, it told rightly whether a magnet has a net moment or is an antiferromagnet in 124 of 135, missed measured ordered moments by 0.4 μB on average, and gave an order to 9 of 22 that really have none."}, "notes": ["The moments are spins alone, and a site's is that within a sphere whose radius is about 0.4 of its atom's shortest bond.", "The values with spin–orbit coupling rest on a further run, with no atom moved and the spins started along c. All the others leave it out.", "Nearly all the compounds of Fr from which the hull is built are copies of like elements' compounds, so a missing competing phase is likelier than usual.", "Without a U, the gap in r²SCAN+rVV10 of a compound with moments on an open d shell can be several times too narrow."], "caution": "Some of these results are doubtful; see the notes after them.", "values": {"magnetic_order": "antiferromagnetic", "kind_of_order_is_decided_in_this_method": true, "net_moment_μB_per_formula_unit": 0.0, "site_moments_μB": {"Cr": [2.66, -2.66], "V": [1.01, -1.01], "S": [0.06, -0.06, 0.02, -0.02]}, "with_spin_orbit": {"sizes_of_spin_moments_μB": {"Cr": 2.66, "V": 1.01}}, "without_it_on_the_same_k_points": {"sizes_of_spin_moments_μB": {"Cr": 2.66, "V": 1.01}}, "list_of_orders": [{"order": "spins opposed in none of the Cr–V pairs at 2.85 Å, all at 7.03 Å and half of the Cr–Cr pairs at 7.22 Å", "energy_meV_per_magnetic_atom": -0.2}, {"order": "spins opposed in none of the Cr–V pairs at 2.85 Å, half at 7.03 Å and 1/4 of the Cr–Cr pairs at 7.22 Å", "energy_meV_per_magnetic_atom": -0.1}, {"order": "parallel spins", "energy_meV_per_magnetic_atom": 0}, {"order": "the ground state's order (spins opposed in half of the Cr–V pairs at 2.85 Å, half at 7.03 Å and 3/4 of the Cr–Cr pairs at 7.22 Å)", "energy_meV_per_magnetic_atom": 35}, {"order": "spins opposed in all of the Cr–V pairs at 2.85 Å, all at 7.03 Å and all of the Cr–Cr pairs at 7.22 Å (0.3 μB on V)", "energy_meV_per_magnetic_atom": 62}, {"order": "Cr opposed to V (spins opposed in all of the Cr–V pairs at 2.85 Å, all at 7.03 Å and none of the Cr–Cr pairs at 7.22 Å) (0.3 μB on V)", "energy_meV_per_magnetic_atom": 65}]}, "structure": {"origin_choice": 2, "cell": {"a": 5.73, "b": 13.954, "c": 24.658}, "sites": [["Fr", "16g", 0.125, 0.125, 0.2995], ["Cr", "8a", 0.125, 0.125, 0.125], ["V", "8b", 0.125, 0.125, 0.625], ["S", "32h", 0.1166, 0.2833, 0.8266]], "relaxed_in": "r²SCAN+rVV10", "starting_structure": "a guess, made by putting other elements into a known structure and scaling its cell"}, "ground_state": {"method": "r²SCAN+rVV10", "program": "dft", "energy_above_hull_meV_per_atom": 67}, "notes_on_the_results": {"notes": ["By their coarse meshes of k-points, the list's energies can be several meV off.", "Spins are opposed in half of the Cr–V pairs at 2.87 Å.", "This is the lowest state found from ten collinear starts. The list's distances and energies, per Cr or V atom, are from rougher runs with fewer k-points, on the structure relaxed from parallel spins. With the two compared states relaxed and with the full k-points, this state lies 5.5 meV per Cr or V atom below parallel spins. The order that is lowest in the list ends 5.3 meV per Cr or V atom above this one. The list leaves out further states, from +0.9 up.", "In its magnetic order, a distortion shifts atoms by up to 0.04 Å, which is averaged out in the structure that is given. Before that averaging, Cr has 4 S (2 at 2.27 and 2 at 2.31 Å); V has 4 S (2 at 2.21 and 2 at 2.25 Å)."]}}